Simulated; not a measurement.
{"film": "amorphous InGaZnO₄ of low density (5.24 g/cm³)", "defect": "an oxygen vacancy", "series": "Oxygen vacancies in amorphous InGaZnO₄ of low density (5.24 g/cm³), from site to site", "method": "Plane-wave PAW DFT in our DFT code, at the one k-point (¼, ¼, ¼) and at the film's own fixed lattice. r²SCAN found the structures, with the middle of a smooth cutoff at 330 eV in the searches and then at 540 eV. HSE06, DD-PBE0 and HISS are single points at those structures, at 510 eV. DD-PBE0 has 1/ε∞ = 0.307 of exact exchange, by the film's calculated ε∞, and HISS is a double range-separated hybrid. An even number of electrons was relaxed without spin, and then tested for a lower magnetic state in r²SCAN, but in the hybrids only at saddles with a narrow gap. \"HSE06, relaxed\" is no single point, but has each structure converged again in HSE06. At each charge DFT relaxed starting structures about the site, and for a full shell that stayed there a learned potential proposed more. The lowest form at the site was taken, which needn't be the lowest in the cell. Where hops were searched, it then settled, step by step, into any lower minimum that it reaches with its electrons kept, either over less than 0.2 eV or, if that minimum is no hop away, by a way no higher than its lowest hop. Values are for the settled form unless they say otherwise. A vacancy lies at that O site of the perfect film which is left over when all O are matched to those by the least movement, so it can move while trapped electrons stay on some of the same metals. An ionised one often settles at another site, and its main level then includes that move. Annealing, which wasn't done, would let an ionised one find lower sites and the glass close up further about it, and so raise its levels. A hop moves an O or H by over 1.5 Å to another site, or changes what an H is bonded to. It keeps any trapped electrons at every minimum and saddle on its way, and in r²SCAN has a barrier back of at least 0.15 eV. Its barrier is r²SCAN's highest saddle over the start, with no zero-point energy or correction for images. Where it has several, those within 0.1 eV of that one were tested too, and some lower ones, as where its prefactor is large. Its rate adds the waiting time over any of them that lengthens the wait by a quarter or more in some method. An untested one may still be the slowest. A rate is along that one way, and counts no time in any minimum but the start. A hop's end may fall further. A single hop may be undone, so these aren't the activation energies of diffusion. Climbing-image nudged elastic bands (NEBs) ran towards the likeliest neighbouring minima. A saddle was sought at each hump, and any that converged was relaxed down both sides, until saddles, or NEBs with no hump, joined the two ends, or a few rounds had run. The lowest hops found are given, with each sort of end in turn. Rates are from harmonic transition-state theory with quantum modes and no thermal expansion, times Skodje and Truhlar's tunnelling factor for a parabolic barrier. A prefactor is one saddle's rate divided by exp(−barrier/kT), so it includes the zero-point energy, which the barrier leaves out. Every method's rate has r²SCAN's prefactor, in which any other mode within 15 cm⁻¹ of zero counts as 15. The modes are the whole cell's, at the lower cutoff. Structures and charges are r²SCAN's. In, Ga and Zn count as bonded to O within 2.65, 2.35 and 2.5 Å, and to H within 2.45, 2.2 and 2.25. A bond to O is broken or made if it passes that by 0.15 Å on both sides. Coordinates are in Å from the O, the vacant site, the H or the middle of two H.", "film's_making": "The film is modelled by 8 cubic, periodic and stoichiometric cells of 168 atoms, with no surface and no hydrogen of their own. A learned potential cooled each from a melt, at 10 K/ps from 1,900 to 700 K, in a swollen box that it then released, which left it less dense, with wider voids. r²SCAN relaxed the cells to zero pressure, though a cube keeps a shear stress of about 1 GPa, and aged them: it put a vacancy (neutral, and +2) or a proton at each O, or a hydride beside each metal atom, relaxed, undid that and relaxed again, and kept any form that was over 0.04 eV lower with no O–O or metal–metal bond. A wider search can still find lower ones. A sputtered or ALD film isn't made so, and its structure may differ.", "known_errors": "At 34 sites r²SCAN's search was repeated with twice the effort and another seed. Of their 50 lowest barriers, 37 stayed within 0.05 eV. The rest moved by a median of 24%, and three several-fold, mostly as the defect began in another form. At the full cutoff and with opposite finite differences, 12 hops' r²SCAN prefactors moved by 0.08 of a decade (root mean square; 20%), but the harmonic approximation itself wasn't tested. Converged again in cells eight times as large, in r²SCAN at the lower cutoff, 61 barriers moved by 0.10 eV (root mean square; 12% of their mean), and most where the defect rearranges the film widely. Nine more had saddles whose filled level lay over r²SCAN's conduction edge or within 0.3 eV of it, and at least four of those ionised. Even with their electrons kept at the defect, the nine fell by 25% on average (17% in HSE06 at those structures), and two by over 75%. At the same structures, 31 r²SCAN barriers differed in VASP by 0.05 eV (root mean square; 6%). Against the RPA at the same structures, 36 barriers of defects with H were on average 12% lower in r²SCAN, and 7 to 8% in HSE06 and DD-PBE0, while HISS's scattered by 12%. For 24 of bare vacancies, the root mean square difference was 5% in HSE06 and DD-PBE0, 10% in r²SCAN and 14% in HISS. ", "lab_check": "We found no measured barrier or rate that is known to be this defect's, so these values are unchecked. Models of films' anneals and transistors' drift that were built on like calculations have missed their tests against measurements.", "cell": {"atoms": "In24 Ga24 Zn24 O96", "side_Å": 13.43, "film's_density_g/cm³": 5.24}, "site": "cell 7, site 163 (In2Zn), an O that was chosen at random, apart from its cell's others, but its defect then led to a lower form of the cell, in which it needn't be a typical one", "charges": [{"charge": "+2", "start": {"vacant_O_site_in_the_perfect_film,_which_isn't_the_chosen_one": {"its_metals_(and_how_many_O_each_has)": "Ga at 1.83 Å (4 O), Zn at 1.94 Å (4 O), In at 2.15 Å (5 O)", "Bader_charge_e": -1.33, "electron's_potential_energy_over_the_mean_at_O_eV": 0.67}}, "search": "17 relaxations at neighbouring places, 31 NEBs and 46 saddles", "hops": [{"hop": "the vacancy moves", "saddles_on_the_way": 2, "film's_change": {"furthest_move": "O by 2.70 Å", "move_over_0.5_Å": "5 O, 1 Ga and 2 Zn", "bonds_broken": "2 In–O, 1 Ga–O and 3 Zn–O", "bonds_made": "1 In–O, 1 Ga–O and 2 Zn–O"}, "saddle": {"its_unstable_mode_moves_most": "O", "moving_O's_metals": "Ga at 1.81 Å (4 O), In at 2.09 Å (5 O)", "atoms_within_3.5_Å_of_the_moving_O_xyz": "O 0.00 0.00 0.00; Ga 0.13 1.65 -0.73; In -0.64 -0.21 1.97; O 1.57 1.03 -1.81; O -1.69 1.61 1.53; In 0.78 -0.67 -2.66; Zn 2.74 -0.47 0.90; O 2.02 -2.23 0.98; O -1.26 -2.27 1.88; Zn -2.85 1.58 0.05; O -1.47 2.46 -1.63; O 0.46 3.34 -0.25", "imaginary_wavenumber_cm⁻¹": 86}, "end": {"metals_about_the_emptied_site": "InGaZn"}, "end_over_the_start_eV": {"r²SCAN": 0.29, "HSE06": 0.44, "DD-PBE0": 0.5, "HISS": 0.58, "HSE06, relaxed": 0.4}, "barrier's_range_across_methods": {"eV": 0.32, "percent_of_their_mean": 42}, "zero-point_change_eV": -0.06, "other_saddles_that_slow_it": [{"over_r²SCAN's_highest_eV": {"r²SCAN": -0.09, "HSE06": -0.13, "DD-PBE0": -0.16, "HISS": -0.2}, "imaginary_wavenumber_cm⁻¹": 62, "zero-point_change_eV": -0.05, "prefactor_THz": {"100 °C": 49.0, "250 °C": 42.0, "400 °C": 39.0}}], "rates": {"100 °C": {"prefactor_THz": 85.0, "log10_of_the_rate_per_second": {"r²SCAN": 5.9, "HSE06": 4.0, "DD-PBE0": 3.1, "HISS": 1.6, "HSE06, relaxed": 4.2}, "range_in_decades": 4.3}, "250 °C": {"prefactor_THz": 68.0, "log10_of_the_rate_per_second": {"r²SCAN": 8.0, "HSE06": 6.7, "DD-PBE0": 6.1, "HISS": 5.0, "HSE06, relaxed": 6.9}, "range_in_decades": 3.0}, "400 °C": {"prefactor_THz": 61.0, "log10_of_the_rate_per_second": {"r²SCAN": 9.2, "HSE06": 8.2, "DD-PBE0": 7.7, "HISS": 6.9, "HSE06, relaxed": 8.3}, "range_in_decades": 2.3}}, "notes": ["Its rates count the other saddle given too, while the barrier and the prefactor beside them are those of r²SCAN's highest alone. A height over it is from single points at both saddles, as the search left them, with spin tested only at a narrow gap. Relaxed HSE06 takes HSE06's."]}, {"hop": "the vacancy moves", "saddles_on_the_way": 2, "at_the_highest": "a rearrangement on the way", "film's_change": {"furthest_move": "O by 2.27 Å", "move_over_0.5_Å": "3 O, 3 Zn and 1 In", "bonds_broken": "2 In–O and 4 Zn–O", "bonds_made": "3 In–O, 1 Ga–O and 2 Zn–O"}, "saddle": {"its_unstable_mode_moves_most": "O", "moving_O's_metals": "In at 1.97 Å (4 O), In at 2.05 Å (5 O)", "atoms_within_3.5_Å_of_the_moving_O_xyz": "O 0.00 0.00 0.00; In -0.05 1.65 1.08; In 1.55 -1.10 -0.76; Zn -0.82 0.70 -2.54; O 0.86 -0.34 -2.84; O 2.40 -1.99 1.12; O 0.84 -3.11 -0.79; In -0.45 -3.18 0.87; O -0.54 -2.10 2.54; In 1.31 -1.14 2.88; O -1.88 1.85 2.16; O 3.17 0.02 -1.35; O -0.54 3.40 0.05", "imaginary_wavenumber_cm⁻¹": 115}, "end": {"metals_about_the_emptied_site": "In3Zn"}, "end_over_the_start_eV": {"r²SCAN": -0.22, "HSE06": -0.21, "DD-PBE0": -0.23, "HISS": -0.26, "HSE06, relaxed": -0.23}, "barrier_eV": {"r²SCAN": 0.61, "HSE06": 0.57, "DD-PBE0": 0.59, "HISS": 0.61, "HSE06, relaxed": 0.56}, "barrier's_range_across_methods": {"eV": 0.05, "percent_of_their_mean": 9}, "zero-point_change_eV": -0.02, "rates": {"100 °C": {"prefactor_THz": 65.0, "log10_of_the_rate_per_second": {"r²SCAN": 5.5, "HSE06": 6.2, "DD-PBE0": 5.9, "HISS": 5.6, "HSE06, relaxed": 6.2}, "range_in_decades": 0.7}, "250 °C": {"prefactor_THz": 65.0, "log10_of_the_rate_per_second": {"r²SCAN": 7.9, "HSE06": 8.4, "DD-PBE0": 8.2, "HISS": 8.0, "HSE06, relaxed": 8.4}, "range_in_decades": 0.5}, "400 °C": {"prefactor_THz": 65.0, "log10_of_the_rate_per_second": {"r²SCAN": 9.2, "HSE06": 9.6, "DD-PBE0": 9.4, "HISS": 9.3, "HSE06, relaxed": 9.6}, "range_in_decades": 0.4}}}, {"hop": "the vacancy moves", "saddles_on_the_way": 1, "film's_change": {"furthest_move": "O by 2.13 Å", "move_over_0.5_Å": "2 O, 1 Ga and 1 Zn", "bonds_broken": "1 In–O, 1 Ga–O and 1 Zn–O", "bonds_made": "1 In–O and 1 Zn–O"}, "saddle": {"its_unstable_mode_moves_most": "O", "moving_O's_metals": "Ga at 1.80 Å (4 O), In at 1.97 Å (4 O)", "imaginary_wavenumber_cm⁻¹": 120}, "end": {"metals_about_the_emptied_site": "InGa2"}, "end_over_the_start_eV": {"r²SCAN": 0.71, "HSE06": 0.74, "DD-PBE0": 0.77, "HISS": 0.84, "HSE06, relaxed": 0.72}, "barrier_eV": {"r²SCAN": 1.21, "HSE06": 1.25, "DD-PBE0": 1.28, "HISS": 1.36, "HSE06, relaxed": 1.23}, "barrier's_range_across_methods": {"eV": 0.15, "percent_of_their_mean": 12}, "zero-point_change_eV": -0.04, "rates": {"100 °C": {"prefactor_THz": 82.0, "log10_of_the_rate_per_second": {"r²SCAN": -2.5, "HSE06": -2.9, "DD-PBE0": -3.4, "HISS": -4.5, "HSE06, relaxed": -2.7}, "range_in_decades": 2.0}, "250 °C": {"prefactor_THz": 76.0, "log10_of_the_rate_per_second": {"r²SCAN": 2.2, "HSE06": 1.9, "DD-PBE0": 1.5, "HISS": 0.8, "HSE06, relaxed": 2.0}, "range_in_decades": 1.4}, "400 °C": {"prefactor_THz": 74.0, "log10_of_the_rate_per_second": {"r²SCAN": 4.8, "HSE06": 4.5, "DD-PBE0": 4.3, "HISS": 3.7, "HSE06, relaxed": 4.6}, "range_in_decades": 1.1}}}]}, {"charge": "0", "start": {"vacant_O_site_in_the_perfect_film": {"its_metals_(and_how_many_O_each_has)": "Zn at 1.84 Å (3 O), In at 2.12 Å (5 O), In at 2.16 Å (5 O)", "Bader_charge_e": -1.26, "electron's_potential_energy_over_the_mean_at_O_eV": 0.24}, "trapped_electrons": {"in_a_bond_whose_level_is_mixed_with_r²SCAN's_highest_valence_state,_or_lies_under_it": "In with 3 O (and gains 0.64 e), Zn with 2 O (and gains 0.50 e)", "closest_of_those_metals": "In–Zn at 2.53 Å, against 3.45 in the perfect film"}}, "search": "11 relaxations at neighbouring places, 18 NEBs and 22 saddles", "ionising": "It can give electrons to the conduction band. In r²SCAN the lowest such way found has its top 0.29 eV over the start. That is only an upper bound, and has no rate, since the band lies well over its true edge at this k-point. That way is lower than any hop that was found at this charge, so in r²SCAN it would probably ionise first.", "hops": [{"hop": "the vacancy moves", "saddles_on_the_way": 1, "film's_change": {"furthest_move": "O by 2.98 Å", "move_over_0.5_Å": "1 O, 1 In and 2 Zn", "bonds_broken": "1 Ga–O and 1 Zn–O", "bonds_made": "4 In–O and 3 Zn–O"}, "saddle": {"its_unstable_mode_moves_most": "In", "moving_O's_metals": "Ga at 1.87 Å (4 O), In at 2.02 Å (4 O), Zn at 2.11 Å (3 O)", "atoms_within_3.5_Å_of_the_moving_O_xyz": "O 0.00 0.00 0.00; Ga 1.04 0.41 -1.50; In 0.53 -1.38 1.38; Zn -2.06 0.34 -0.28; O 0.04 -0.35 -2.82; O 1.28 2.20 -1.50; In -1.41 1.16 2.55; O -0.86 -0.96 2.93; O -2.53 -0.72 -1.97; O 2.67 -0.48 -2.04; O -0.24 -3.32 1.00", "imaginary_wavenumber_cm⁻¹": 64}, "end": {"trapped_electrons": {"of_the_highest_filled_level": "In with 4 O has 18% (and gains 0.62 e), Ga with 3 O has 15% (and gains 0.51 e)", "closest_of_those_metals": "In–Ga at 2.68 Å, against 3.17 in the perfect film"}, "metals_about_the_emptied_site": "InGaZn"}, "end_over_the_start_eV": {"r²SCAN": -0.02, "HSE06": 0.18, "DD-PBE0": 0.25, "HISS": 0.4, "HSE06, relaxed": 0.19}, "barrier's_range_across_methods": {"eV": 0.84, "percent_of_their_mean": 62}, "zero-point_change_eV": -0.11, "rates": {"100 °C": {"prefactor_THz": 80.0, "log10_of_the_rate_per_second": {"HSE06": -2.9, "DD-PBE0": -5.7, "HISS": -10.1}, "range_in_decades": 7.1}, "250 °C": {"prefactor_THz": 49.0, "log10_of_the_rate_per_second": {"HSE06": 1.7, "DD-PBE0": -0.3, "HISS": -3.4}, "range_in_decades": 5.1}, "400 °C": {"prefactor_THz": 40.0, "log10_of_the_rate_per_second": {"HSE06": 4.3, "DD-PBE0": 2.7, "HISS": 0.3}, "range_in_decades": 4.0}}, "notes": ["At the saddle, in r²SCAN and relaxed HSE06, the highest filled level lies over the conduction edge or within 0.3 eV of it, so in a larger cell the band may take its electrons.", "At the saddle, relaxing in HSE06 led to another structure, with a move of 0.7 Å, so that has no value."]}]}], "note_on_the_runs": "A run of rough relaxations has up to four, with the time of all and the steps of the longest.", "run_times": ["rough r²SCAN relaxations of a search, in our DFT code, 19 runs (167 atoms): 130 to 649 s each on 8 vCPUs (AMD EPYC).", "rough r²SCAN bands, with their saddles and descents, in our DFT code, 127 runs (167 atoms): 98 to 2,629 s each on 8 vCPUs (AMD EPYC, Intel Xeon).", "r²SCAN saddle search and single point, in our DFT code, 5 runs (167 atoms): 329 to 518 s each on 8 vCPUs (AMD EPYC).", "single points in HSE06, DD-PBE0, HISS, with the search for lower states, in our DFT code, 8 runs (167 atoms): 40 to 122 s each on one H200.", "HSE06 saddle search and single point, in our DFT code, 4 runs (167 atoms): 33 to 67 s each on one H200.", "r²SCAN relaxation and single point, in our DFT code, 4 runs (167 atoms): 262 to 359 s each on 8 vCPUs (AMD EPYC).", "HSE06 relaxation and single point, in our DFT code, 4 runs (167 atoms): 25 to 38 s each on one H200.", "the whole cell's rough r²SCAN force constants, by finite differences, in our DFT code, 6 runs (167 atoms): 169 to 233 s each on one H200.", "the whole cell's rough r²SCAN force constants, by finite differences, in our DFT code, 2 runs (167 atoms): 169 to 305 s each on one H100.", "single points in r²SCAN, HSE06, DD-PBE0, HISS, with the search for lower states, in our DFT code, 4 runs (167 atoms): 42 to 61 s each on one H100."]}